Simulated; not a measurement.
{"series": "Pairs of a vacancy of Ga with a defect on a site of As in In0.5Ga0.5As ordered in (001) planes, at the charge -1", "what_changes": "the partner", "about": "These values are gathered from the members' own records, and the series may have further members that aren't given here. A pair of members is compared in the methods that have both. The methods disagree on it if two put it in opposite orders, each by more than any stated margin, and it's otherwise too close to tell if one is within that margin. Signs are counted likewise. A percentage is null where the mean size is within the margin. Agreement between methods doesn't show that they're right.", "quantities": [{"quantity": "the relaxation volume with the Fermi level tied to the valence band's edge, in Å³", "methods_and_checks": ["Plane-wave PAW DFT, from supercells' stresses, with each method on its own lattice. Against measurements, and as a share of their mean size, HSE06 missed the volumes of 12 dopants in Si, Ge, GaAs and diamond by 20% on average, the pressure shifts of 16 levels in Si, Ge, GaAs and InP by 19%, and the traceless dipoles of 6 defects in Si and diamond by 26%, with every clear sign right. Most of those levels' shifts are largely the band's own. No other host was checked, and so no oxide or nitride."], "members": [{"member": "S on a site of As", "HSE06": -13.2, "DD-r²SCAN": -13.7, "r²SCAN": -15.6, "HSEsol": -17.0}, {"member": "Te on a site of As", "HSE06": -1.9, "DD-r²SCAN": -1.7, "r²SCAN": -3.5}], "agreement": {"margin": 0.7, "all methods": {"on_each_member's_sign": {"agree": 2, "disagree": 0}, "on_each_pair's_order": {"agree": 1, "disagree": 0}}, "DD-r²SCAN against HSE06": {"on_each_member's_sign": {"agree": 2, "disagree": 0}, "on_each_pair's_order": {"agree": 1, "disagree": 0}, "mean_difference": -0.15, "mean_absolute_difference_as_percent_of_the_mean_size": 4.6, "mean_absolute_difference_in_changes_between_members_as_percent_of_their_mean_size": 6.2}, "r²SCAN against HSE06": {"on_each_member's_sign": {"agree": 2, "disagree": 0}, "on_each_pair's_order": {"agree": 1, "disagree": 0}, "mean_difference": -2.0, "mean_absolute_difference_as_percent_of_the_mean_size": 26.5, "mean_absolute_difference_in_changes_between_members_as_percent_of_their_mean_size": 7.1}}}]}